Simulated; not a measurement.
{"subject": "A substitution in water: the Si–O bond of Si(OSiH₃)₃–OH, attacked in water by water, helped by H₂SO₄, with 3 further water molecules", "context": "The cluster is a free molecule that stands for one site of SiO₂, with no lattice to hold it. The etchant is met in hot sulfuric acid. Clusters and etchants are crossed systematically, so this needn't be a workable etch, and one step's rate isn't a film's etch rate.", "cluster_smiles": "[SiH3]O[Si:1](O[SiH3])(O[SiH3])[OH:2]", "etchant_smiles": "[OH2:3].OS(O)(=O)=O", "numbered_atoms": "1 is the centre, 2 leaves it, and 3 or an atom like it attacks. Protons on N, O, S and halogens are free to move, so the names are of the starting forms.", "total_charge": 0, "method": {"search": "A learned potential (OrbMol-v2), with a correction for the solvent that we fitted to DFT, searched at random for the complexes, intermediates and saddles, with protons passing directly or by way of the other molecules. It kept only paths on which the named etchant breaks the named bond, though a water may bind the centre too, and which leave the cluster's other bonds whole. So an attack by another of the molecules, on another bond or on a capping group may be faster. Most of that search ran on a quicker network that we taught to copy the potential, which then refined the lowest. All structures are closed shells, so no path by way of radicals, or of the solid's own electrons and holes, was searched.", "structures_and_vibrations": "B3LYP-D4 in PySCF, in a C-PCM continuum of water with SMD's radii (but at least 2 Å for metals), then converged the lowest candidates, followed each saddle downhill to both its ends by relaxations in short steps, and gave the vibrations, by differences of its forces. Its basis is def2-SVP on H to F, and def2-TZVP on heavier atoms without the main groups' f functions, with diffuse functions on N, chalcogens and halogens. Every structure, vibration and energy here is from DFT or beyond. ", "energies": "Final energies are single points by PySCF, in the def2-TZVPD basis with density fitting, in SMD's continuum of water at 25 °C, with SMD18's radii for Br and I and at least 2 Å for each metal. Elements past Kr have def2's scalar-relativistic core potentials, and there is no other relativity, no spin–orbit coupling and no counterpoise correction. The second continuum is C-PCM, with 1.2 times the van der Waals radii (1.32 Å for H, and at least 2.4 Å for metals) and no surface tensions. The values in a vacuum are on the same structures. There most ions with two or more negative charges don't bind their last electrons, which only the basis holds in.", "charges_and_bond_orders": "Charges, Wiberg's bond orders (both in intrinsic atomic orbitals) and frontier levels are ωB97M-V's in SMD. Atoms are numbered by their lines in that point's own structure, and angles are in degrees.", "free_energies": "A free energy adds to each method's energy the zero-point and thermal terms of a rigid rotor and harmonic oscillator, with Grimme's free-rotor entropy for soft modes, at 1 mol/L. Each state is the lowest arrangement that was found for it, with no symmetry number or entropy of conformers, so values are for one bond. Changes of conformer and of hydrogen bonds, the moves of protons away from an intermediate's centre or within the reactants' and products' complexes, and a metal's uptake of water are all taken to be fast.", "barriers_and_rates": "The barrier is the largest rise in free energy along the path, from the separate reactants, their complex, or any intermediate that is reached before that rise's top. B3LYP-D4, with estimated thermal terms, judges which minima off the path are so reached. But where such a minimum seemed deep enough to raise the barrier, and its way in lay within about 30 kJ/mol of that top, ωB97M-V at 25 °C settles it for all methods. Every method's barrier is along the path that is lowest by ωB97M-V, which needn't be its own lowest. Rates are Eyring's, with no tunnelling or recrossing. The continuum is that of pure water at 25 °C at every temperature, which is a rough stand-in for a hot or concentrated bath, and its own entropy is counted in the energy. Bringing molecules together costs a gas's entropy here, so a barrier from the separate reactants probably grows too fast with temperature, by roughly 15 kJ/mol in 100 K, and these rates give no reliable activation energy."}, "known_errors": "These calculations missed their check against measurements, in every method. On 31 measured rates of molecules in water, ωB97M-V's barriers are 13 kJ/mol (17%) off on average, which is over a hundredfold in rate. It orders 49 of 53 clearly different pairs of molecules' rates rightly, but its differences are about as far off as the measured ones are large. Against 19 etch rates of Si, Ge and their compounds, each taken as one site's barrier, it's 27 kJ/mol (30%) off, and orders only 16 of 21 clear pairs rightly, so it doesn't predict selectivities. Its 22 activation energies are 30 kJ/mol (51%) too low on average. No molecule tested an oxidation, fluoride's attack on Si, or any bond of Si or Ge but Si–O, and nothing tested HfO₂, ZrO₂, a low-k film or any III–V compound but AlN. For Si–O bonds, ωB97M-V's barriers are 13 kJ/mol (19%) too high on average for four methylsiloxanes with H₃O⁺ and OH⁻, but 30 (30%) too low against six etch rates of silica. Water's own path also runs in such a bath, so a barrier above water's doesn't mean that this etchant slows the step. In our own tests, three new searches in place of the one, with an earlier and less thorough way of following them up, moved 102 barriers by 4 kJ/mol (6%) on average, 13 of them by over 10, and by at most 26. Converging and vibrating the structures again in a triple-zeta basis on every atom moved 21 smaller cases' barriers by 1.2 kJ/mol (1.4%) on average, and by at most 4. The forces leave out the grid's response. Adding it, on a finer grid, moved 34 structures' free energies by 0.3 kJ/mol on average (0.4% of a typical barrier), and by at most 3.", "separate_reactants": {"about": "The zero of every level is the cluster alone at 1 mol/L, and the etchant together with its waters at 1 mol/L, each in the continuum. That leaves out the coming together of HSO₄⁻ and H₃O⁺ from a dilute bath, whose free energy is +13 kJ/mol by ωB97M-V at 1 mol/L, from three waters round each.", "cluster": {"centre": "Si2", "centre's_charge": 1.96, "centre's_neighbours": [{"atoms": "Si2–O1", "group": "OH, which leaves", "length_ang": 1.63, "bond_order": 0.76, "charge": -0.91, "hydrogen_bonds_accepted": 0}, {"atoms": "Si2–O3", "group": "O(Si)", "length_ang": 1.622, "bond_order": 0.72, "charge": -1.02, "hydrogen_bonds_accepted": 0, "angle_from_the_leaving_atom": 111}, {"atoms": "Si2–O5", "group": "O(Si)", "length_ang": 1.616, "bond_order": 0.73, "charge": -1.02, "hydrogen_bonds_accepted": 0, "angle_from_the_leaving_atom": 106}, {"atoms": "Si2–O7", "group": "O(Si)", "length_ang": 1.622, "bond_order": 0.72, "charge": -1.02, "hydrogen_bonds_accepted": 0, "angle_from_the_leaving_atom": 111}], "highest_filled_eV": -11.045, "lowest_empty_eV": 0.694}, "etchant_with_its_waters": {"molecules": "HSO₄⁻ + H₃O⁺ + 3 H₂O", "highest_filled_eV": -10.392}}, "mechanism": "associative: the centre takes a new group, and the bond breaks afterwards", "lowest_path_found": [{"point": "the reactants' complex", "molecules": "Si₄H₁₀O₄ + HSO₄⁻ + H₃O⁺ + 3 H₂O", "free_energy_at_25_C_kJ_per_mol": {"ωB97M-V": 22.3, "PBE0-D3(BJ)": 19.6, "r²SCAN-D4": 18.4, "LC-ωPBE-D3(BJ)": 21.0, "ωB97M-V in C-PCM": 18.3}, "energy_without_thermal_terms_by_ωB97M-V_kJ_per_mol": -42.4, "centre": "Si3", "centre's_charge": 1.94, "centre's_neighbours": [{"atoms": "Si3–O8", "group": "OH, which leaves", "length_ang": 1.627, "bond_order": 0.76, "charge": -0.9, "hydrogen_bonds_accepted": 1}, {"atoms": "Si3–O2", "group": "O(Si)", "length_ang": 1.631, "bond_order": 0.71, "charge": -1.0, "hydrogen_bonds_accepted": 1, "angle_from_the_leaving_atom": 112}, {"atoms": "Si3–O4", "group": "O(Si)", "length_ang": 1.615, "bond_order": 0.74, "charge": -1.01, "hydrogen_bonds_accepted": 0, "angle_from_the_leaving_atom": 109}, {"atoms": "Si3–O6", "group": "O(Si)", "length_ang": 1.618, "bond_order": 0.74, "charge": -1.01, "hydrogen_bonds_accepted": 0, "angle_from_the_leaving_atom": 109}]}, {"point": "saddle 1", "what": "Between the two ends of its descents, Si3–O9 forms and H36 moves from O15 to O8.", "unstable_mode_per_cm": "139i", "that_mode_mostly_changes": ["Si3–O9"], "free_energy_at_25_C_kJ_per_mol": {"ωB97M-V": 71.6, "PBE0-D3(BJ)": 78.8, "r²SCAN-D4": 74.6, "LC-ωPBE-D3(BJ)": 71.3, "ωB97M-V in C-PCM": 66.6}, "energy_without_thermal_terms_by_ωB97M-V_kJ_per_mol": 10.0, "centre": "Si3", "centre's_charge": 1.92, "centre's_neighbours": [{"atoms": "Si3–O8", "group": "OH₂, which leaves", "length_ang": 1.744, "bond_order": 0.53, "charge": -0.73, "hydrogen_bonds_accepted": 0}, {"atoms": "Si3–O2", "group": "O(Si)", "length_ang": 1.605, "bond_order": 0.76, "charge": -1.0, "hydrogen_bonds_accepted": 0, "angle_from_the_leaving_atom": 99}, {"atoms": "Si3–O4", "group": "O(Si)", "length_ang": 1.639, "bond_order": 0.7, "charge": -0.99, "hydrogen_bonds_accepted": 1, "angle_from_the_leaving_atom": 97}, {"atoms": "Si3–O6", "group": "O(Si)", "length_ang": 1.6, "bond_order": 0.77, "charge": -1.0, "hydrogen_bonds_accepted": 0, "angle_from_the_leaving_atom": 96}, {"atoms": "Si3–O9", "group": "OH₂", "length_ang": 2.318, "bond_order": 0.2, "charge": -0.73, "hydrogen_bonds_accepted": 0, "angle_from_the_leaving_atom": 177}], "other_changing_bonds": [{"atoms": "O8–H36", "length_ang": 1.052, "bond_order": 0.59}, {"atoms": "O15–H36", "length_ang": 1.453, "bond_order": 0.23}]}, {"point": "intermediate 1", "what": "an adduct", "molecules": "Si₄H₁₃O₅⁺ + HSO₄⁻ + 3 H₂O", "free_energy_at_25_C_kJ_per_mol": {"ωB97M-V": 67.0, "PBE0-D3(BJ)": 73.2, "r²SCAN-D4": 68.5, "LC-ωPBE-D3(BJ)": 65.6, "ωB97M-V in C-PCM": 62.5}, "energy_without_thermal_terms_by_ωB97M-V_kJ_per_mol": -1.6, "centre": "Si3", "centre's_charge": 1.89, "centre's_neighbours": [{"atoms": "Si3–O8", "group": "OH₂, which leaves", "length_ang": 1.913, "bond_order": 0.39, "charge": -0.69, "hydrogen_bonds_accepted": 0}, {"atoms": "Si3–O2", "group": "O(Si)", "length_ang": 1.658, "bond_order": 0.67, "charge": -0.99, "hydrogen_bonds_accepted": 1, "angle_from_the_leaving_atom": 87}, {"atoms": "Si3–O4", "group": "O(Si)", "length_ang": 1.628, "bond_order": 0.73, "charge": -1.01, "hydrogen_bonds_accepted": 0, "angle_from_the_leaving_atom": 88}, {"atoms": "Si3–O6", "group": "O(Si)", "length_ang": 1.614, "bond_order": 0.74, "charge": -1.0, "hydrogen_bonds_accepted": 0, "angle_from_the_leaving_atom": 92}, {"atoms": "Si3–O15", "group": "OH₂", "length_ang": 1.835, "bond_order": 0.45, "charge": -0.71, "hydrogen_bonds_accepted": 0, "angle_from_the_leaving_atom": 177}]}, {"point": "saddle 2", "what": "Between the two ends of its descents, Si3–O8 breaks and H32 moves from O15 to O9.", "unstable_mode_per_cm": "130i", "that_mode_mostly_changes": ["Si3–O8"], "free_energy_at_25_C_kJ_per_mol": {"ωB97M-V": 72.7, "PBE0-D3(BJ)": 80.1, "r²SCAN-D4": 75.6, "LC-ωPBE-D3(BJ)": 73.1, "ωB97M-V in C-PCM": 69.4}, "energy_without_thermal_terms_by_ωB97M-V_kJ_per_mol": 7.5, "centre": "Si3", "centre's_charge": 1.91, "centre's_neighbours": [{"atoms": "Si3–O8", "group": "OH₂, which leaves", "length_ang": 2.273, "bond_order": 0.22, "charge": -0.73, "hydrogen_bonds_accepted": 0}, {"atoms": "Si3–O2", "group": "O(Si)", "length_ang": 1.608, "bond_order": 0.76, "charge": -1.0, "hydrogen_bonds_accepted": 0, "angle_from_the_leaving_atom": 85}, {"atoms": "Si3–O4", "group": "O(Si)", "length_ang": 1.642, "bond_order": 0.69, "charge": -0.99, "hydrogen_bonds_accepted": 1, "angle_from_the_leaving_atom": 81}, {"atoms": "Si3–O6", "group": "O(Si)", "length_ang": 1.597, "bond_order": 0.77, "charge": -1.0, "hydrogen_bonds_accepted": 0, "angle_from_the_leaving_atom": 85}, {"atoms": "Si3–O15", "group": "OH₂", "length_ang": 1.755, "bond_order": 0.52, "charge": -0.73, "hydrogen_bonds_accepted": 0, "angle_from_the_leaving_atom": 177}], "other_changing_bonds": [{"atoms": "O9–H32", "length_ang": 1.472, "bond_order": 0.22}, {"atoms": "O15–H32", "length_ang": 1.046, "bond_order": 0.61}], "other_imaginary_modes_counted_as_real_per_cm": ["36i"]}, {"point": "the products' complex", "molecules": "Si₄H₁₀O₄ + HSO₄⁻ + H₃O⁺ + 3 H₂O", "free_energy_at_25_C_kJ_per_mol": {"ωB97M-V": 22.3, "PBE0-D3(BJ)": 16.5, "r²SCAN-D4": 17.4, "LC-ωPBE-D3(BJ)": 19.9, "ωB97M-V in C-PCM": 21.7}, "energy_without_thermal_terms_by_ωB97M-V_kJ_per_mol": -42.2, "centre": "Si3", "centre's_charge": 1.95, "centre's_neighbours": [{"atoms": "Si3–O8", "group": "OH₃, which leaves", "length_ang": 4.378, "bond_order": 0, "charge": -0.6, "hydrogen_bonds_accepted": 0}, {"atoms": "Si3–O2", "group": "O(Si)", "length_ang": 1.616, "bond_order": 0.74, "charge": -1.01, "hydrogen_bonds_accepted": 0}, {"atoms": "Si3–O4", "group": "O(Si)", "length_ang": 1.64, "bond_order": 0.69, "charge": -1.0, "hydrogen_bonds_accepted": 1}, {"atoms": "Si3–O6", "group": "O(Si)", "length_ang": 1.611, "bond_order": 0.75, "charge": -1.01, "hydrogen_bonds_accepted": 0}, {"atoms": "Si3–O15", "group": "OH", "length_ang": 1.625, "bond_order": 0.76, "charge": -0.9, "hydrogen_bonds_accepted": 1}]}], "barrier": {"at_25_C_kJ_per_mol": {"ωB97M-V": 72.7, "PBE0-D3(BJ)": 80.1, "r²SCAN-D4": 75.6, "LC-ωPBE-D3(BJ)": 73.1, "ωB97M-V in C-PCM": 69.4}, "range_over_the_methods_kJ_per_mol": 10.7, "that_range_as_percent_of_ωB97M-V's_barrier": 15, "by_ωB97M-V_it_runs": "from the separate reactants to saddle 2", "its_parts_by_ωB97M-V_kJ_per_mol": {"energy_in_a_vacuum": -36.0, "the_continuum": 43.5, "zero_point_energy": 7.6, "thermal_enthalpy": 0.9, "minus_T_times_entropy": 56.8}, "the_same_rise_by_the_structures'_B3LYP-D4_kJ_per_mol": 70.6}, "rates": [{"celsius": 25, "barrier_by_ωB97M-V_kJ_per_mol": 72.7, "log10_of_the_rate_per_second_with_1_mol_per_L_of_etchant_with_its_parts_together": {"ωB97M-V": 0.1, "PBE0-D3(BJ)": -1.2, "r²SCAN-D4": -0.5, "LC-ωPBE-D3(BJ)": 0.0, "ωB97M-V in C-PCM": 0.6}}, {"celsius": 80, "barrier_by_ωB97M-V_kJ_per_mol": 83.4, "log10_of_the_rate_per_second_with_1_mol_per_L_of_etchant_with_its_parts_together": {"ωB97M-V": 0.5, "PBE0-D3(BJ)": -0.6, "r²SCAN-D4": 0.1, "LC-ωPBE-D3(BJ)": 0.5, "ωB97M-V in C-PCM": 1.0}}, {"celsius": 160, "barrier_by_ωB97M-V_kJ_per_mol": 98.7, "log10_of_the_rate_per_second_with_1_mol_per_L_of_etchant_with_its_parts_together": {"ωB97M-V": 1.1, "PBE0-D3(BJ)": 0.2, "r²SCAN-D4": 0.7, "LC-ωPBE-D3(BJ)": 1.0, "ωB97M-V in C-PCM": 1.5}}], "other_saddles_or_held_points": {"about": "These are the structures' own B3LYP-D4 energies, with no thermal terms, above the reactants' complex. None is on the paths above.", "list": [{"between": ["the products' complex", "an adduct"], "is_a_saddle": true, "energy_kJ_per_mol": 48.4, "changing_bonds_ang": ["Si–O 2.20"]}]}, "starts_in_the_search": 8999, "series": ["Si–OH, with OH or OSiH₃ on the centre, in which what changes is the number of OSiH₃ groups on the centre", "Si(OSiH₃)₃–OH with each etchant"], "structures_ang": {"the separate cluster": ["O -2.136 1.673 -0.412", "Si -0.853 0.694 -0.181", "O -0.679 -0.334 -1.424", "Si -0.400 -1.881 -1.924", "O -1.164 -0.119 1.180", "Si -0.639 -0.753 2.608", "O 0.509 1.562 -0.025", "Si 2.131 1.660 -0.311", "H -2.162 2.243 -1.194", "H -0.120 -2.741 -0.749", "H 0.766 -1.879 -2.837", "H -1.598 -2.378 -2.639", "H -0.802 -2.225 2.562", "H 0.788 -0.408 2.813", "H -1.459 -0.191 3.706", "H 2.403 2.894 -1.083", "H 2.575 0.473 -1.080", "H 2.839 1.712 0.989"], "the reactants' complex": ["Si 3.015 0.951 0.464", "O 1.536 0.818 -0.285", "Si 0.011 1.396 -0.326", "O -0.852 0.405 -1.264", "Si -1.824 0.156 -2.571", "O -0.005 2.892 -0.943", "Si 0.572 4.026 -1.990", "O -0.654 1.442 1.158", "O 0.289 -2.795 -0.132", "O -0.873 -1.823 3.247", "S 0.580 -1.178 3.239", "O 0.393 0.276 3.314", "O 1.230 -1.748 4.399", "O 1.207 -1.568 1.969", "O -2.211 -2.436 -0.321", "O -2.522 -0.550 1.625", "O 1.510 -1.521 -1.996", "H 3.790 2.013 -0.219", "H 2.837 1.302 1.888", "H 3.705 -0.348 0.317", "H -1.451 -1.126 -3.205", "H -1.636 1.266 -3.537", "H -3.238 0.117 -2.133", "H 1.973 3.705 -2.352", "H 0.511 5.346 -1.322", "H -0.270 4.039 -3.209", "H -2.067 0.289 1.386", "H 0.595 -2.337 0.713", "H 0.765 -2.323 -0.909", "H -1.513 -1.334 2.635", "H -0.178 1.078 1.952", "H -0.737 -2.655 -0.222", "H -2.698 -3.233 -0.060", "H -2.434 -1.753 0.358", "H -3.376 -0.301 2.013", "H 1.599 -0.647 -1.567", "H 2.418 -1.843 -2.114"], "saddle 1": ["Si 3.103 -2.394 -0.210", "O 2.097 -1.216 0.348", "Si 0.786 -0.290 0.329", "O -0.049 -0.226 -1.080", "Si -0.414 -1.290 -2.320", "O 0.001 0.036 1.685", "Si -0.575 -0.176 3.210", "O 1.567 1.264 0.198", "O -0.337 -2.314 0.442", "O -1.369 2.105 -1.612", "S -2.676 2.082 -0.678", "O -3.216 0.725 -0.765", "O -2.211 2.406 0.674", "O -3.522 3.099 -1.268", "O 0.343 3.282 1.036", "O -2.823 -1.454 0.916", "O 2.772 1.699 -2.020", "H 4.257 -2.470 0.713", "H 3.563 -2.037 -1.572", "H 2.392 -3.692 -0.243", "H -1.718 -1.938 -2.087", "H 0.668 -2.291 -2.440", "H -0.476 -0.459 -3.542", "H 0.410 0.388 4.162", "H -1.858 0.546 3.331", "H -0.762 -1.617 3.489", "H 2.057 1.469 -0.678", "H -1.292 -2.111 0.643", "H -0.041 -2.927 1.132", "H -2.947 -0.663 0.343", "H 2.162 1.543 -2.760", "H 0.503 3.432 1.981", "H -0.615 3.043 0.961", "H -3.550 -2.049 0.682", "H -0.798 1.320 -1.412", "H 1.076 2.120 0.562", "H 3.490 1.057 -2.149"], "intermediate 1": ["Si -1.810 1.836 1.348", "O -0.675 0.895 0.565", "Si -0.738 -0.207 -0.672", "O -1.797 0.037 -1.885", "Si -1.856 0.494 -3.471", "O 0.168 -1.542 -0.606", "Si 0.638 -3.092 -0.368", "O -2.161 -1.042 0.296", "O 2.977 -0.198 -0.989", "O 0.841 -0.460 3.281", "S 2.064 -0.069 2.579", "O 1.711 1.273 1.773", "O 2.469 -1.053 1.572", "O 3.139 0.348 3.458", "O 0.618 0.663 -1.551", "O -1.434 -1.841 2.612", "O 0.495 3.249 -1.300", "H -2.895 2.176 0.402", "H -1.103 3.055 1.794", "H -2.354 1.110 2.516", "H -0.971 -0.371 -4.286", "H -3.259 0.337 -3.914", "H -1.441 1.909 -3.614", "H 0.428 -3.495 1.041", "H -0.167 -3.974 -1.248", "H 2.068 -3.220 -0.724", "H -1.908 -1.418 1.220", "H 3.629 0.519 -0.965", "H 2.891 -0.507 -0.056", "H 0.922 3.534 -0.476", "H 0.878 1.148 1.246", "H 1.568 0.338 -1.352", "H 0.613 1.672 -1.482", "H -0.591 -1.370 2.819", "H -2.691 -1.706 -0.175", "H -1.204 -2.784 2.613", "H 0.937 3.756 -2.000"], "saddle 2": ["Si -2.372 0.042 -3.262", "O -1.035 0.264 -2.322", "Si -0.211 -0.001 -0.967", "O -0.693 0.848 0.354", "Si -2.107 1.558 0.897", "O 0.628 -1.347 -0.777", "Si 1.197 -2.845 -0.434", "O -2.006 -1.259 -0.367", "O 3.355 0.377 -0.245", "O 0.293 -0.414 3.364", "S 1.589 0.112 2.935", "O 1.281 1.473 2.139", "O 2.256 -0.771 1.975", "O 2.438 0.553 4.023", "O 1.179 1.001 -1.346", "O 0.734 3.516 -1.128", "O -1.593 -2.031 2.149", "H -3.520 0.780 -2.691", "H -2.691 -1.403 -3.343", "H -2.052 0.565 -4.609", "H -2.982 1.848 -0.257", "H -2.782 0.662 1.858", "H -1.699 2.809 1.571", "H 0.745 -3.768 -1.503", "H 2.676 -2.799 -0.416", "H 0.683 -3.316 0.870", "H -1.882 -1.595 0.569", "H 3.068 -0.079 0.584", "H 3.846 -0.288 -0.753", "H -0.888 -1.462 2.534", "H 0.612 1.300 1.429", "H 2.099 0.740 -0.921", "H 1.053 2.014 -1.281", "H 1.297 4.085 -1.677", "H -2.185 -2.049 -0.901", "H 0.894 3.807 -0.215", "H -1.222 -2.926 2.163"], "the products' complex": ["Si 0.596 1.972 -4.219", "O 0.243 1.498 -2.680", "Si -0.027 0.347 -1.577", "O 1.130 0.485 -0.423", "Si 2.343 1.575 -0.059", "O 0.053 -1.108 -2.265", "Si 0.405 -2.716 -2.301", "O -1.510 -1.694 2.001", "O 1.270 0.014 3.676", "O 0.116 1.886 2.372", "S -1.456 1.971 2.450", "O -1.798 3.072 3.332", "O -1.916 0.673 2.975", "O -1.881 2.206 1.066", "O -1.503 0.490 -0.913", "O -2.880 -1.724 -0.130", "O 1.011 -1.595 1.447", "H 0.808 0.778 -5.072", "H 1.825 2.797 -4.186", "H -0.535 2.773 -4.740", "H 3.392 1.478 -1.102", "H 2.896 1.185 1.253", "H 1.800 2.950 -0.030", "H 0.710 -3.090 -3.700", "H 1.573 -2.990 -1.432", "H -0.770 -3.480 -1.816", "H -0.524 -1.731 1.746", "H 0.753 -0.347 4.413", "H 1.278 -0.693 2.990", "H 0.524 1.147 2.960", "H -1.671 -0.765 2.372", "H -2.455 -0.943 -0.562", "H -1.649 1.139 -0.170", "H -2.700 -2.480 -0.711", "H -2.072 -1.775 1.131", "H 1.493 -2.386 1.159", "H 1.130 -0.920 0.743"]}, "run_times": ["search by a learned potential (OrbMol-v2) plus a model of solvation (37 atoms): 994 s on 32 vCPUs (AMD EPYC).", "convergence of saddles, with the descents to their ends, by B3LYP-D4 in C-PCM water, in PySCF, 4 runs (37 atoms): 1,001 to 2,170 s each on 16 vCPUs (AMD EPYC, Intel Xeon).", "relaxation of the lowest candidates by B3LYP-D4 in C-PCM water, in PySCF, 3 runs (37 atoms): 1,231 to 2,345 s each on 16 vCPUs (AMD EPYC, Intel Xeon).", "vibrations by B3LYP-D4 in C-PCM water, in PySCF, 10 runs (37 atoms): 745 to 1,513 s each on 32 vCPUs (AMD EPYC, Intel Xeon).", "search by a learned potential (OrbMol-v2) plus a model of solvation, 2 runs (18 to 19 atoms): 213 to 861 s each on 16 vCPUs (AMD EPYC).", "relaxation of the lowest candidates by B3LYP-D4 in C-PCM water, in PySCF, 2 runs (18 to 19 atoms): 231 to 395 s each on 8 vCPUs (AMD EPYC).", "vibrations by B3LYP-D4 in C-PCM water, in PySCF, 2 runs (18 to 19 atoms): 285 to 315 s each on 16 vCPUs (AMD EPYC).", "search by a learned potential (OrbMol-v2) plus a model of solvation (3 atoms): 10 s on 4 vCPUs (AMD EPYC).", "relaxation of the lowest candidates by B3LYP-D4 in C-PCM water, in PySCF (3 atoms): 17 s on 4 vCPUs (AMD EPYC).", "vibrations by B3LYP-D4 in C-PCM water, in PySCF (3 atoms): 7 s on 4 vCPUs (AMD EPYC).", "def2-TZVPD single points in PySCF, in four functionals in SMD water, and in ωB97M-V also in C-PCM and a vacuum, 5 runs (37 atoms): 553 to 1,241 s each on 16 vCPUs (AMD EPYC).", "def2-TZVPD single points in PySCF, in four functionals in SMD water, and in ωB97M-V also in C-PCM and a vacuum, 3 runs (3 to 19 atoms): 18 to 340 s each on 4 vCPUs (AMD EPYC)."]}